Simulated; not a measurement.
{"formula": "V6PtIn", "space_group": "Pm-3", "property": "magnetic ground state among collinear orders", "method": {"name": "r²SCAN", "program": "dft", "known_error": "On metals of V to Ni other than oxides and halides in our tests, it told rightly whether a magnet has a net moment or is an antiferromagnet in 82 of 96, made strong magnets' net moments 14% too large on average, and gave moments to 13 of 22 that have no magnetic order. Its competing phases and elements may have used any of our builds. Put on one zero, their energies agreed within 0.13 meV per atom in nine of ten, but about one magnetic run in fifty ended in another state."}, "notes": ["The moments are spins alone, and a site's is that within a sphere whose radius is about 0.4 of its atom's shortest bond.", "The values with spin–orbit coupling rest on a further run, with no atom moved and the spins started along c. All the others leave it out.", "Plain r²SCAN's moments in the antiferromagnetic metals that we tested were about right where the measured ones are large, but 1 to 2 μB too high where those are about 2 μB or less. Plain r²SCAN also gives moments, small or large, to many metals that have no magnetic order."], "caution": "Some of these results are doubtful; see the notes after them.", "values": {"magnetic_order": "antiferromagnetic", "kind_of_order_is_decided_in_this_method": true, "net_moment_μB_per_formula_unit": 0.0, "site_moments_μB": {"V": [0.9, -0.9]}, "with_spin_orbit": {"sizes_of_spin_moments_μB": {"V": 0.88}}, "without_it_on_the_same_k_points": {"sizes_of_spin_moments_μB": {"V": 0.89}}, "list_of_orders": [{"order": "the ground state's order (spins opposed in all of the V–V pairs at 2.33 Å, half at 2.98 Å and none at 4.86 Å)", "energy_meV_per_magnetic_atom": -12.7}, {"order": "spins opposed in all of the V–V pairs at 2.33 Å and none at 4.86 Å (0.8 μB on only 1/3 of the V)", "energy_meV_per_magnetic_atom": -4.8}, {"order": "spins opposed in all of the V–V pairs at 2.33 Å and 2/3 at 4.86 Å (0.6 μB on only 1/3 of the V)", "energy_meV_per_magnetic_atom": -0.1}, {"order": "no moments", "energy_meV_per_magnetic_atom": 0}]}, "structure": {"cell": {"a": 4.887}, "sites": [["V", "6f", 0.2407, 0, 0.5], ["Pt", "1a", 0, 0, 0], ["In", "1b", 0.5, 0.5, 0.5]], "relaxed_in": "r²SCAN", "starting_structure": "a guess, made by putting other elements into a known structure and scaling its cell"}, "ground_state": {"method": "r²SCAN", "program": "dft", "energy_above_hull_meV_per_atom": 100}, "notes_on_the_results": {"notes": ["By their coarse meshes of k-points, the list's energies can be several meV off.", "Spins are opposed in all of the V–V pairs at 2.35 Å and in all at 2.53 Å. The spins form alternating (111) layers, 1.5 Å apart.", "This is the lowest state found from 11 collinear starts. The list's distances and energies, per V, are from rougher runs with fewer k-points, on the structure relaxed from parallel spins. With the two compared states relaxed and with the full k-points, this state lies 17.4 meV per V below the state without moments.", "In its magnetic order, a distortion strains the crystal by up to 0.6% and shifts atoms by up to 0.01 Å, which is averaged out in the structure that is given."]}}